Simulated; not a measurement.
{"reaction": "Pt(CH3)2Cp(OH) + H2O → Pt(CH3)Cp(OH)2 + CH4", "what": "Protolysis in the gas: the OH of H2O takes the place of CH3 on Pt, and that leaves with its H.", "abbreviations": {"Cp": "cyclopentadienyl, C5H5"}, "about": "One reaction of two uncharged molecules in the gas. The first is a precursor for atomic layer or chemical vapour deposition, a fragment of one or the product of its earlier exchanges, and the other a co-reactant, etchant, by-product or radical that it may meet. Such reactions run where doses overlap, and are only analogues of those on a surface. The reaction was listed by rule, so the same pair may react faster in another way, and its molecules may never have been made. Each is taken as a monomer, though some, such as BH3 and many of Al's, dimerise. Formulas show which atoms are joined, and no multiple bonds.", "method": {"program": "PySCF 2.15.1, in Gaussian basis sets with density fitting. Elements beyond Kr have scalar-relativistic core potentials, and lighter ones no relativity.", "search": "The learned potential OrbMol-v2 searched each molecule's shapes, conformers and spins. It sought the path from random guesses with the bonds half made, and by drawing the free molecules together, and followed each saddle down on both sides. Isomers of one complex are taken to interconvert freely.", "structures": "The lowest few forms of each molecule and the lowest path's saddles were relaxed in ωB97X-D3(BJ), in def2-TZVP with def2-SVP on C and H. So were that path's intermediates, and the reactants' complex and the deepest one where the potential binds them by over 34 kJ/mol, in one whole spin. That functional also gave the harmonic vibrations (by finite differences), the dipoles, the Mayer bond orders and the Hirshfeld charges, whose free atoms are spherical, spin-restricted Hartree–Fock ones.", "energies": "Single points on those structures in def2-TZVPD, with no counterpoise correction. ωB97M-V is the main method, and each molecule has the spin that is lowest in it. Open shells are unrestricted, and so is a singlet saddle, pair's complex or molecule with a partly filled d shell, where ωB97X-D3(BJ) finds that lower. Those states were tested for stability only in that functional, from which the others start. The d⁰ molecules of Cr, Ru and Os were tested too, unless a doubt says otherwise, but are taken as open shells only where all four functionals prefer that by 8 kJ/mol or more, since exact exchange favours it. Other singlet molecules are restricted and untested. r²SCAN has no exact exchange, and usually puts barriers too low. Spin–orbit coupling is left out, but for the levels of free O, OH and halogen atoms, which are from separate first-order PBE0 runs in our DFT code.", "CCSD(T)": "On restricted Hartree–Fock orbitals with a frozen core, in def2-TZVPP, plus MP2's change on going to def2-QZVPP. It isn't extrapolated to a complete basis. Transition metals' outer s and p shells, and the d shells of Ga to Br and In to I, are correlated in these valence bases with no counterpoise correction, which overbinds their saddles and complexes (by up to 26 kJ/mol, or 39%, in a few tests in MP2).", "thermal_terms": "Ideal gases at 1 bar, of rigid rotors with unscaled harmonic vibrations, each in one conformer. The entropy of modes under about 100 cm⁻¹ is damped by Grimme's formula. All the methods share these terms.", "rates": "Transition-state theory from the free reactants over each saddle, with Eckart's tunnelling. That is in series with their meeting, as hard spheres 5 Å across, and with the products' parting, by detailed balance with such a meeting (or for a single product, with its falling apart at kT/h). They're forward rates, in the limit of high pressure, with any complex in a steady state. An error of 10 kJ/mol changes one eightfold at 300 °C. The shared entropies' error can be tenfold too, and isn't in the spread."}, "known_errors": ["Against measurements on small molecules, ωB97M-V missed three of our five marks. Its reaction enthalpies are off by 7 kJ/mol on average (8%) in 27 cases with no transition metal, which passed, and by 20 (24%) in 14 with one, which missed. Its 16 rates of abstraction are off threefold on average, which passed. Its 12 other rates are off twentyfold, and their changes between like cases by 106%, which missed. The worst are its only two of transition metals: Ti(NMe2)4 with NH3 is ten million times too slow, for no known reason, and Fe(CO)4 with H2, which changes spin, 20,000 times too fast. Its 20 activation energies are off by 7 kJ/mol (42%), which missed. In that order CCSD(T), which lacks that Ti case, is off by 6%, 16%, elevenfold, eightfold and 21%. Four more cases have no calculated rate. Nearly all the rates are of silanes and germanes, and none is of Mo, W, Ru, Rh or Ir, nor of an exchange between centres, a silylation, an addition to an oxo or a transfer of O.", "In 47 random cases with a rate, most of them small, a separate search from other random starts gave one over ten times higher in 1 (2%), by 300,000 times, and over ten times lower in 2.", "DFT refines only the potential's lowest saddle for a stage, unless that fails. "], "molecules": {"Pt(CH3)2Cp(OH)": {"spin": "singlet", "reacting_bonds": ["Pt–C 2.04 Å, order 0.93"], "charges_e": ["Pt +0.53"], "dipole_D": 3.42, "symmetry_number": 1}, "H2O": {"spin": "singlet", "reacting_bonds": ["H–O 0.96 Å, order 1.00"], "dipole_D": 2.05, "symmetry_number": 2}, "Pt(CH3)Cp(OH)2": {"spin": "singlet", "reacting_bonds": ["Pt–O 1.98 Å, order 0.86"], "charges_e": ["Pt +0.59"], "dipole_D": 4.71, "symmetry_number": 1}, "CH4": {"spin": "singlet", "reacting_bonds": ["H–C 1.10 Å, order 1.00"], "dipole_D": 0.0, "symmetry_number": 12}}, "reaction_enthalpy_at_298_K_kJ_mol": {"ωB97M-V": 33.3, "PW6B95-D3(BJ)": 26.4, "PBE0-D3(BJ)": 32.0, "r²SCAN-D4": 17.2, "CCSD(T)": 35.4, "range": "18.2 kJ/mol, 63% of their mean size", "signs": "agree"}, "of_which_zero_point_kJ_mol": 2.7, "reaction_entropy_at_298_K_J_mol_K": -20.5, "ωB97M-V_reaction_free_energy_at_1_bar_kJ_mol": {"100 °C": 40.8, "200 °C": 42.6, "300 °C": 44.5, "400 °C": 46.5}, "paths": [{"whole_spin": "singlet", "tries": 200, "path": "The lowest found. A lower one may exist.", "stages": [{"saddle_between": "the reactants' complex and the products' complex, by descents on the potential, whose saddle is like this one", "imaginary_mode_cm-1": "1053i", "enthalpy_over_the_free_reactants_at_298_K_kJ_mol": {"ωB97M-V": 171.9, "PW6B95-D3(BJ)": 173.4, "PBE0-D3(BJ)": 157.3, "r²SCAN-D4": 140.6, "range": "32.8 kJ/mol, 20% of their mean size", "signs": "agree"}, "of_which_zero_point_kJ_mol": -2.9, "entropy_at_298_K_J_mol_K": -160.1, "parting": ["Pt–C 2.25 Å, order 0.54", "H–O 1.41 Å, order 0.32"], "forming": ["Pt–O 2.12 Å, order 0.47", "H–C 1.31 Å, order 0.50"], "other_bonds_between_the_two": ["Pt–H 1.84 Å, order 0.15"], "charge_on_the_first_reactants_atoms_e": 0.16, "structure_Å": "Pt 0.00 0.00 0.00; C 2.14 -0.58 0.40; H 2.07 -1.51 -0.18; H 2.22 -0.79 1.47; H 3.09 -0.11 0.08; C -0.27 0.51 1.92; H -1.34 0.76 2.02; H 0.36 1.39 2.14; H 0.00 -0.33 2.56; C -0.86 -1.85 0.27; H -1.90 -1.66 0.58; C -0.07 -2.78 1.13; H 0.01 -2.69 2.22; C 0.54 -3.70 0.35; H 1.21 -4.50 0.69; C 0.16 -3.47 -1.05; H 0.50 -4.07 -1.90; C -0.69 -2.42 -1.10; H -1.19 -2.01 -1.99; O -1.81 0.52 -0.52; H -1.74 1.43 -0.81; O 1.10 1.74 -0.50; H 0.99 2.44 0.15; H 1.74 0.61 0.03"}], "lowest_complexes_found": [{"what": "the reactants' complex", "enthalpy_over_the_free_reactants_at_298_K_kJ_mol": {"ωB97M-V": -45.6, "PW6B95-D3(BJ)": -42.8, "PBE0-D3(BJ)": -45.5, "r²SCAN-D4": -44.9, "range": "2.8 kJ/mol, 6% of their mean size", "signs": "agree"}, "entropy_at_298_K_J_mol_K": -141.5, "parting": ["Pt–C 2.05 Å, order 0.92", "H–O 0.99 Å, order 0.96"], "forming": ["Pt–O 3.67 Å, order 0.03", "H–C 4.16 Å, order 0.00"], "charge_on_the_first_reactants_atoms_e": 0.1}]}], "rates": {"°C": [100, 200, 300, 400], "log10_rate_constant_cm3_per_molecule_and_s": {"ωB97M-V": [-38.5, -33.3, -29.9, -27.5], "PW6B95-D3(BJ)": [-38.7, -33.5, -30.0, -27.6], "PBE0-D3(BJ)": [-36.4, -31.7, -28.6, -26.3], "r²SCAN-D4": [-34.1, -29.9, -27.1, -25.0], "range": [4.6, 3.6, 2.9, 2.6]}, "ωB97M-V_log10_chance_per_collision": [-29.2, -24.1, -20.7, -18.3], "ωB97M-V_limited_at_300_°C_by": "a saddle", "ωB97M-V_tunnelling_factor_at_the_highest_saddle": [2.2, 1.6, 1.4, 1.3]}, "doubts": ["Some of these results are doubtful; see the notes after them."], "notes_on_the_results": {"doubts": ["On the potential the singlet saddle's descent towards the products stops in a strained form, about 97 kJ/mol over them. The way between the two wasn't sought, so the barrier may be higher."]}, "run_times": ["search over shapes, conformers and spins, with the learned potential OrbMol-v2, 4 runs (3 to 21 atoms): 9 to 102 s each on 4 vCPUs (Intel Xeon).", "ωB97X-D3(BJ) relaxations and vibrations, and single points in four functionals, in PySCF, 2 runs (19 to 21 atoms): 2,914 to 4,161 s each on 8 vCPUs (AMD EPYC, Intel Xeon).", "ωB97X-D3(BJ) relaxations and vibrations, and single points in four functionals, in PySCF, 2 runs (3 to 5 atoms): 15 to 18 s each on 4 vCPUs (AMD EPYC).", "search for a reaction's path, with the learned potential OrbMol-v2, 2 runs (24 atoms): 964 to 1,049 s each on 16 vCPUs (AMD EPYC).", "ωB97X-D3(BJ) saddle search and vibrations, and single points in four functionals, in PySCF (24 atoms): 2,372 s on 8 vCPUs (AMD EPYC).", "ωB97X-D3(BJ) relaxation of a complex, its vibrations, and single points in four functionals, in PySCF (24 atoms): 3,432 s on 8 vCPUs (AMD EPYC).", "CCSD(T) in a triple-zeta basis, and MP2 in that and a quadruple-zeta one, in PySCF, 2 runs (19 to 21 atoms): 7,314 to 7,368 s each on 32 vCPUs (AMD EPYC).", "CCSD(T) in a triple-zeta basis, and MP2 in that and a quadruple-zeta one, in PySCF, 2 runs (3 to 5 atoms): 5 to 7 s each on 4 vCPUs (AMD EPYC)."]}